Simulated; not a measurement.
{"material": "P-43n Ag₃PO₄(110) on Imma NiFe₂O₄(100) [spinel (110)]", "family": "junctions of semiconductors and insulators", "design": {"substrate": "NiFe2O4", "film": "Ag3PO4", "fit": 1}, "method": "One abrupt interface between two stoichiometric slabs in vacuum, at 0 K, with the film strained to the substrate. Indices are on the axes of each space group's standard setting. Each crystal was relaxed beforehand in r²SCAN+rVV10 in VASP. The learned potential PET-MAD ranked its faces and endings, and with D3 chose the arrangement, and but for magnetic metals and some other magnets set the film's thinning and inner displacements and each slab's far face, which DFT holds as they are. r²SCAN+rVV10 in our DFT code (PAW, 480 eV, dipole correction) relaxed up to 6 Å on each side of the interface, and the same atoms of each slab alone, for up to three pairs of endings. The values are those of the pair with the highest work of separation less the cost of its two cuts, which is the potential's less what the bare slabs gain in DFT. Band edges are those of the unstrained bulk crystals in HSE06, plus any spin–orbit shift from r²SCAN in VASP, lined up by the atoms' potentials in each slab's middle, and followed to the interface along any field there.", "check_against_measurements": {"summary": "The valence offsets were compared with published measurements on 103 pairs, whatever face was measured, and the conduction offsets on 40, many of them derived from measured gaps. They were 0.91 and 0.93 eV off (root mean square). Half of the valence offsets were within 0.38 eV, but 19 missed by over 1 eV, and the worst by 3.9 eV. Sorted afterwards, those with a face that is said to be made neutral by a partly filled plane, or with a warning of a field, did no better than predicting no change, and those with a gap of over 6 eV were about 1.2 eV off. The work and the dipole are unchecked. About a fifth of the library was added after this comparison: most of its magnets, ordered alloys and semimetals, every crystal of over 24 atoms, and those with Pr, Nd or a noble gas.", "properties": {"valence offset": {"bar": "missed, with a mean error in a change of 0.92 eV, against a bar of 0.35 and 1.76 for predicting no change", "least_change_taken_as_resolved": "0.95 eV"}, "conduction offset": {"bar": "missed, with a mean error in a change of 0.70 eV, against a bar of 0.35 and 1.42 for predicting no change", "least_change_taken_as_resolved": "0.95 eV"}}}, "warnings": ["HSE06 can miss a magnet's gap by over 1 eV. It makes those of iron(III)'s and chromium(III)'s oxides too wide, and those of manganese(II)'s compounds too narrow.", "NiFe₂O₄ is an ordered cell, which stands for a crystal whose mixed atoms are usually disordered.", "Nothing tests how far the two crystals would react in time, or whether this interface could be grown. Other faces, endings or oxygen contents can give very different values."], "caution": "Some of these results are doubtful; see the notes after them.", "substrate": {"formula": "NiFe2O4", "space_group": "Imma", "lattice_lengths_A": [5.864, 5.865, 8.24], "face": "(100)", "cells_in_the_ending": 1, "outer_planes_before_relaxing": "FeO₂, Ni₂Fe₂O₄ at 1.5 Å, Fe₂O₄ at 3.0 Å (the cut goes through a plane of Fe₂O₄, and leaves it partly filled, with FeO₂)", "on_the_relaxed_bare_face": "each element's outermost atom lies at a depth of 0.0 Å for O, 0.2 Å for Fe and 1.5 Å for Ni", "hse06_gap_eV": 2.51, "r2scan_rvv10_gap_without_spin_orbit_coupling_eV": 0.65, "spin_orbit_coupling_included": false, "bare_ionisation_energy_eV": 6.82, "bare_electron_affinity_eV": 4.3}, "film": {"formula": "Ag3PO4", "space_group": "P-43n", "lattice_lengths_A": [5.982, 5.982, 5.982], "face": "(110)", "cells_in_the_ending": 1, "outer_planes_before_relaxing": "Ag, Ag₂O₂ at 1.0 Å, P₂O₄ at 2.1 Å (the cut goes through a plane of Ag₂, and leaves it partly filled, with Ag)", "on_the_relaxed_bare_face": "each element's outermost atom lies at a depth of 0.0 Å for Ag, 0.2 Å for O and 1.3 Å for P", "note": "The lattice lengths are the unstrained crystal's, and the bare levels the strained film's.", "hse06_gap_eV": 1.77, "r2scan_rvv10_gap_without_spin_orbit_coupling_eV": 0.56, "spin_orbit_coupling_included": true, "bare_ionisation_energy_eV": 6.28, "bare_electron_affinity_eV": 4.51}, "fit": "1 cell of Ag₃PO₄(110) on 1 of NiFe₂O₄(100), with [001] along [010], in 48.3 Å² and 208 atoms; the film is strained by −1.9% and −2.6% in the plane and +3.8% along its normal", "values": {"valence_offset_eV": -0.56, "conduction_offset_eV": -1.31, "work_of_separation_J_per_m2": 1.3, "shortest_distance_across_A": 2.11, "interface_dipole_eV": -1.1, "alignment": "staggered (type II), with the lower conduction edge in Ag₃PO₄ and the higher valence edge in NiFe₂O₄"}, "standard_errors": {"valence_offset_eV": 0.2, "conduction_offset_eV": 0.2, "interface_dipole_eV": 0.2}, "definitions": {"valence_offset_eV": "The film's valence edge less the substrate's.", "conduction_offset_eV": "The film's conduction edge less the substrate's.", "work_of_separation_J_per_m2": "The energy to part the interface into two relaxed slabs, with the film still strained.", "shortest_distance_across_A": "The shortest distance between an atom of the substrate and one of the film.", "interface_dipole_eV": "How far joining raises the film's levels against the substrate's, from where a common vacuum level puts them.", "standard_errors": "Rough allowances for tied endings, a field in a slab, charge in r²SCAN's bands or a semimetal's gap on the k-mesh. They aren't statistical, and leave out the method's own error."}, "search": ["the learned potential PET-MAD, with D3's dispersion, relaxed 32 placings, and has a work of separation of 1.28 J/m² for this one", "NiFe₂O₄ ends, before relaxing and in one cell of its face, in FeO₂, Ni₂Fe₂O₄ at 1.5 Å, Fe₂O₄ at 3.0 Å (the cut goes through a plane of Fe₂O₄, and leaves it partly filled, with FeO₂)", "Ag₃PO₄ ends, before relaxing and in one cell of its face, in Ag, Ag₂O₂ at 1.0 Å, P₂O₄ at 2.1 Å (the cut goes through a plane of Ag₂, and leaves it partly filled, with Ag)", "NiFe₂O₄'s indices are on its ordered cell's axes, and its (100) is the (110) face of its parent spinel", "the potential has no spin, and was given Mg in place of Ni and Ga in place of Fe"], "other_endings": [], "bonding": "shortest distance across 2.11 Å (O–Fe, the film's atom first); contacts within 1.17 times their covalent radii and 0.7 Å of both atoms' shortest: O–Fe 2.1 per nm² at 2.11 Å, Ag–O 6.2 per nm² at 2.14–2.38 Å, O–Ni 2.1 per nm² at 2.18 Å, Ag–Fe 4.1 per nm² at 2.79–3.13 Å", "magnetism": ["bulk NiFe₂O₄ is ferrimagnetic, with 1.5 µB on Ni, 4.0 µB on Fe and 3.8 µB on Fe (opposed) and 2.0 µB for each formula unit, which came lowest from 7 collinear starts in VASP's r²SCAN before it was relaxed, by 57 meV for each magnetic atom; longer and non-collinear orders weren't tried, and the real crystal's may differ", "in our DFT code's spheres, which differ from VASP's, its magnetic atoms nearest the interface have 3.7 µB on Fe, against 3.4 µB on Fe at the bare face; inside the slab they have 3.5 to 3.8 µB on Fe and 1.6 µB on Ni", "with spins started as in the bulk, the joined cell has 32.0 µB, and its parts 32.0"], "moments_of_the_structures_atoms_bohr_magnetons": [0.06, 3.33, 0.25, 1.54, 1.54, -3.25, -3.5, 0.04, 0.06, 0.04, 0.06, 0.04, 0.11, 3.68, 3.72, -0.02, 0.1, 1.55, 1.55, -3.53, -3.49, 0.12, 0.06, 0.12, 0.06, 0.04, 0.04, 3.8, 3.8, 0.04, 0.01, 1.55, 1.55, -3.53, -3.53, 0.1, 0.11, 0.1, 0.11, 0.04, 0.04, 3.81, 3.81, 0.04, 0.04, 1.55, 1.55, -3.53, -3.53, 0.11, 0.1, 0.11, 0.1, 0.04, 0.04, 3.81, 3.81, 0.04, 0.04, 1.55, 1.55, -3.53, -3.53, 0.11, 0.11, 0.11, 0.11, 0.04, 0.04, 3.81, 3.81, 0.04, 0.04, 1.55, 1.55, -3.53, -3.53, 0.1, 0.11, 0.1, 0.1, 0.03, 0.05, 3.81, 3.8, 0.04, 0.04, 1.54, 1.54, -3.54, -3.53, 0.11, 0.08, 0.12, 0.08, 0.03, -0.03, 3.76, 3.74, 0.08, 0.05, 1.5, 1.59, -3.46, -3.48, -0.03, 0.08, 0.01, 0.14, 0.28, 3.68, -0.09, 0.0, 0.0, -0.0, -0.0, -0.0, -0.0, 0.0, 0.0, -0.0, -0.0, -0.0, -0.0, 0.0, 0.0, 0.0, -0.0, 0.0, -0.0, -0.0, 0.0, 0.0, -0.0, -0.0, 0.0, -0.0, 0.0, 0.0, 0.0, 0.0, 0.0, 0.0, 0.0, 0.0, -0.0, -0.0, 0.0, 0.0, 0.0, -0.0, 0.0, 0.0, 0.0, 0.0, 0.0, 0.0, 0.0, 0.0, 0.0, 0.0, 0.0, 0.0, 0.0, 0.0, 0.0, 0.0, 0.0, 0.0, 0.0, 0.0, 0.0, 0.0, 0.0, 0.0, 0.0, 0.0, 0.0, 0.0, 0.0, 0.0, 0.0, 0.0, 0.0, -0.0, 0.0, 0.0, 0.0, 0.0, 0.0, 0.0, 0.0, 0.0, 0.01, 0.0, 0.0, 0.0, 0.0, 0.0, 0.0, 0.0, 0.0, 0.03, -0.01, 0.0, 0.05, 0.05, -0.04], "structure": {"cell_A": [[5.865, 0.0, 0.0], [0.0, 8.24, 0.0], [0.0, 0.0, 64.0]], "symbols": "O Fe O Ni Ni Fe Fe O O O O O O Fe Fe O O Ni Ni Fe Fe O O O O O O Fe Fe O O Ni Ni Fe Fe O O O O O O Fe Fe O O Ni Ni Fe Fe O O O O O O Fe Fe O O Ni Ni Fe Fe O O O O O O Fe Fe O O Ni Ni Fe Fe O O O O O O Fe Fe O O Ni Ni Fe Fe O O O O O O Fe Fe O O Ni Ni Fe Fe O O O O O Fe O Ag O O Ag Ag P P O O O O Ag Ag O O Ag Ag O O Ag Ag P P O O O O Ag Ag O O Ag Ag O O Ag Ag P P O O O O Ag Ag O O Ag Ag O O Ag Ag P P O O O O Ag Ag O O Ag Ag O O Ag Ag P P O O O O Ag Ag O O Ag Ag O O Ag Ag P P O O O O Ag Ag O O Ag", "substrate_atoms": 112, "positions_from_the_learned_potential_A": [[1.46, 0.15, 7.42], [1.47, 1.89, 7.66], [1.47, 3.67, 7.52], [2.81, 4.22, 8.93], [0.12, 4.22, 8.93], [4.4, 1.18, 9.36], [1.46, 7.28, 8.91], [2.94, 6.17, 9.01], [2.91, 2.11, 9.01], [5.85, 6.17, 9.01], [0.02, 2.11, 9.01], [4.4, 4.18, 10.24], [1.46, 4.0, 10.41], [4.4, 6.18, 10.25], [1.46, 2.09, 10.52], [4.4, 8.12, 10.54], [1.47, 0.17, 10.48], [0.02, 8.2, 11.92], [2.91, 8.2, 11.92], [1.47, 5.12, 11.9], [4.4, 3.23, 11.87], [0.06, 2.06, 11.91], [5.75, 6.16, 11.9], [2.88, 2.06, 11.91], [3.04, 6.16, 11.9], [1.47, 0.07, 13.31], [4.4, 8.17, 13.31], [1.47, 2.06, 13.37], [4.4, 6.18, 13.37], [1.47, 4.05, 13.42], [4.4, 4.19, 13.42], [2.93, 4.12, 14.83], [5.87, 4.12, 14.83], [4.4, 1.01, 14.83], [1.47, 7.23, 14.83], [3.01, 6.16, 14.83], [2.85, 2.08, 14.83], [5.79, 6.16, 14.83], [0.08, 2.08, 14.83], [4.4, 4.19, 16.24], [1.47, 4.05, 16.24], [4.4, 6.18, 16.3], [1.47, 2.06, 16.3], [4.4, 8.17, 16.36], [1.47, 0.07, 16.36], [0.0, 0.0, 17.76], [2.93, 0.0, 17.76], [1.47, 5.13, 17.76], [4.4, 3.11, 17.76], [0.08, 2.04, 17.76], [5.79, 6.2, 17.76], [2.85, 2.04, 17.76], [3.01, 6.2, 17.76], [1.47, 0.07, 19.17], [4.4, 8.17, 19.17], [1.47, 2.06, 19.23], [4.4, 6.18, 19.23], [1.47, 4.05, 19.29], [4.4, 4.19, 19.29], [2.93, 4.12, 20.7], [0.0, 4.12, 20.7], [4.4, 1.01, 20.7], [1.47, 7.23, 20.7], [3.01, 6.16, 20.7], [2.85, 2.08, 20.7], [5.79, 6.16, 20.7], [0.08, 2.08, 20.7], [4.4, 4.19, 22.1], [1.47, 4.05, 22.1], [4.4, 6.18, 22.16], [1.47, 2.06, 22.16], [4.4, 8.17, 22.22], [1.47, 0.07, 22.22], [0.0, 0.0, 23.63], [2.93, 0.0, 23.63], [1.47, 5.13, 23.63], [4.4, 3.11, 23.63], [0.08, 2.04, 23.63], [5.79, 6.2, 23.63], [2.85, 2.04, 23.63], [3.01, 6.2, 23.63], [1.47, 0.07, 25.04], [4.4, 8.17, 25.04], [1.47, 2.06, 25.09], [4.4, 6.18, 25.09], [1.47, 4.05, 25.15], [4.4, 4.19, 25.15], [2.93, 4.12, 26.56], [0.0, 4.1, 26.53], [4.41, 0.96, 26.58], [1.46, 7.32, 26.61], [3.0, 6.19, 26.55], [2.84, 2.06, 26.57], [5.79, 6.2, 26.52], [0.11, 2.03, 26.56], [4.41, 4.28, 27.92], [1.45, 3.97, 27.96], [4.38, 6.25, 27.95], [1.56, 2.02, 28.11], [4.34, 8.16, 28.11], [1.54, 0.08, 28.19], [5.86, 0.02, 29.59], [2.93, 0.0, 29.7], [1.26, 5.08, 29.39], [4.59, 3.13, 29.36], [0.14, 1.96, 29.42], [5.8, 6.33, 29.27], [3.03, 2.14, 29.55], [2.92, 5.98, 29.58], [4.41, 7.76, 30.92], [4.45, 5.92, 30.78], [5.55, 4.32, 30.59], [3.84, 2.85, 56.58], [3.29, 0.59, 56.29], [5.7, 4.29, 56.37], [3.91, 5.44, 55.77], [1.3, 7.96, 55.96], [4.19, 0.32, 55.06], [0.92, 4.36, 55.28], [1.82, 3.11, 55.29], [1.8, 5.63, 55.46], [5.15, 7.38, 55.31], [5.02, 1.56, 54.7], [1.36, 1.48, 53.75], [3.92, 3.23, 53.71], [3.26, 8.22, 53.84], [0.22, 4.47, 53.87], [2.99, 6.26, 52.99], [0.09, 6.5, 52.97], [3.11, 4.34, 51.95], [0.22, 0.28, 51.97], [3.94, 1.1, 51.78], [0.96, 3.49, 51.82], [4.03, 4.37, 50.69], [1.09, 0.25, 50.68], [1.98, 7.22, 50.72], [1.98, 1.51, 50.64], [4.91, 3.1, 50.65], [4.92, 5.64, 50.72], [1.04, 5.37, 49.53], [3.97, 7.48, 49.55], [3.14, 4.39, 49.42], [0.21, 0.22, 49.41], [2.55, 2.31, 48.49], [5.48, 2.31, 48.49], [3.14, 0.23, 47.57], [0.21, 4.39, 47.56], [3.97, 5.37, 47.44], [1.05, 7.49, 47.43], [4.03, 0.25, 46.3], [1.09, 4.37, 46.29], [1.98, 3.1, 46.33], [1.98, 5.63, 46.26], [4.91, 7.22, 46.26], [4.92, 1.52, 46.33], [1.04, 1.25, 45.14], [3.97, 3.36, 45.16], [3.14, 0.27, 45.03], [0.21, 4.34, 45.02], [2.55, 6.43, 44.1], [5.48, 6.43, 44.1], [3.14, 4.35, 43.18], [0.21, 0.27, 43.17], [3.97, 1.25, 43.05], [1.05, 3.37, 43.04], [4.03, 4.37, 41.91], [1.09, 0.25, 41.9], [1.98, 7.22, 41.94], [1.98, 1.51, 41.87], [4.91, 3.1, 41.87], [4.92, 5.64, 41.94], [1.04, 5.37, 40.75], [3.97, 7.48, 40.77], [3.14, 4.39, 40.64], [0.21, 0.22, 40.63], [2.55, 2.31, 39.71], [5.48, 2.31, 39.71], [3.14, 0.23, 38.79], [0.21, 4.39, 38.78], [3.97, 5.37, 38.66], [1.05, 7.49, 38.65], [4.03, 0.25, 37.52], [1.09, 4.37, 37.51], [1.98, 3.1, 37.55], [1.98, 5.63, 37.48], [4.91, 7.22, 37.48], [4.92, 1.52, 37.55], [0.91, 1.02, 36.23], [3.99, 3.5, 36.53], [3.12, 0.32, 36.27], [0.25, 4.35, 36.21], [2.11, 6.51, 35.36], [5.23, 6.97, 35.19], [3.33, 4.61, 34.56], [0.33, 0.32, 33.61], [4.17, 1.4, 34.6], [1.31, 3.17, 34.49], [4.28, 4.53, 33.35], [1.65, 0.31, 32.8], [2.61, 7.5, 33.42], [2.3, 1.74, 32.97], [5.01, 3.18, 33.34], [5.29, 5.7, 33.34], [1.43, 5.48, 32.6], [4.69, 1.47, 31.88], [3.43, 4.76, 32.05], [1.46, 0.04, 31.29], [1.55, 3.0, 31.17]], "relaxed_positions_A": [[1.46, 0.15, 7.42], [1.47, 1.89, 7.66], [1.47, 3.67, 7.52], [2.81, 4.22, 8.93], [0.12, 4.22, 8.93], [4.4, 1.18, 9.36], [1.46, 7.28, 8.91], [2.94, 6.17, 9.01], [2.91, 2.11, 9.01], [5.85, 6.17, 9.01], [0.02, 2.11, 9.01], [4.4, 4.18, 10.24], [1.46, 4.0, 10.41], [4.4, 6.18, 10.25], [1.46, 2.09, 10.52], [4.4, 8.12, 10.54], [1.47, 0.17, 10.48], [0.02, 8.2, 11.92], [2.91, 8.2, 11.92], [1.47, 5.12, 11.9], [4.4, 3.23, 11.87], [0.06, 2.06, 11.91], [5.75, 6.16, 11.9], [2.88, 2.06, 11.91], [3.04, 6.16, 11.9], [1.47, 0.07, 13.31], [4.4, 8.17, 13.31], [1.47, 2.06, 13.37], [4.4, 6.18, 13.37], [1.47, 4.05, 13.42], [4.4, 4.19, 13.42], [2.93, 4.12, 14.83], [5.87, 4.12, 14.83], [4.4, 1.01, 14.83], [1.47, 7.23, 14.83], [3.01, 6.16, 14.83], [2.85, 2.08, 14.83], [5.79, 6.16, 14.83], [0.08, 2.08, 14.83], [4.4, 4.19, 16.24], [1.47, 4.05, 16.24], [4.4, 6.18, 16.3], [1.47, 2.06, 16.3], [4.4, 8.17, 16.36], [1.47, 0.07, 16.36], [0.0, 0.0, 17.76], [2.93, 0.0, 17.76], [1.47, 5.13, 17.76], [4.4, 3.11, 17.76], [0.08, 2.04, 17.76], [5.79, 6.2, 17.76], [2.85, 2.04, 17.76], [3.01, 6.2, 17.76], [1.47, 0.07, 19.17], [4.4, 8.17, 19.17], [1.47, 2.06, 19.23], [4.4, 6.18, 19.23], [1.47, 4.05, 19.29], [4.4, 4.19, 19.29], [2.93, 4.12, 20.7], [0.0, 4.12, 20.7], [4.4, 1.01, 20.7], [1.47, 7.23, 20.7], [3.01, 6.16, 20.7], [2.85, 2.08, 20.7], [5.79, 6.16, 20.7], [0.08, 2.08, 20.7], [4.4, 4.19, 22.1], [1.47, 4.05, 22.1], [4.4, 6.18, 22.16], [1.47, 2.06, 22.16], [4.4, 8.17, 22.22], [1.47, 0.07, 22.22], [0.0, 0.0, 23.63], [2.93, 0.0, 23.63], [1.47, 5.13, 23.63], [4.4, 3.11, 23.63], [0.08, 2.04, 23.63], [5.79, 6.2, 23.63], [2.85, 2.04, 23.63], [3.01, 6.2, 23.63], [1.47, 0.07, 25.04], [4.4, 8.17, 25.04], [1.47, 2.06, 25.09], [4.4, 6.18, 25.09], [1.47, 4.05, 25.15], [4.4, 4.19, 25.15], [2.93, 4.12, 26.55], [0.0, 4.11, 26.55], [4.42, 1.02, 26.57], [1.45, 7.27, 26.59], [2.97, 6.17, 26.56], [2.87, 2.08, 26.57], [5.78, 6.18, 26.54], [0.11, 2.06, 26.56], [4.41, 4.22, 27.93], [1.46, 4.03, 27.97], [4.33, 6.21, 27.98], [1.59, 2.04, 28.15], [4.34, 8.18, 28.1], [1.53, 0.06, 28.17], [5.86, 0.02, 29.5], [2.93, -0.02, 29.64], [1.28, 5.1, 29.45], [4.56, 3.13, 29.44], [0.1, 1.96, 29.39], [5.8, 6.36, 29.31], [2.99, 2.09, 29.55], [2.96, 6.02, 29.6], [4.43, 7.89, 30.89], [4.48, 6.0, 30.87], [5.61, 4.34, 30.6], [3.85, 2.84, 56.56], [3.3, 0.59, 56.26], [5.71, 4.28, 56.35], [3.92, 5.44, 55.75], [1.31, 7.96, 55.94], [4.19, 0.31, 55.04], [0.92, 4.36, 55.25], [1.83, 3.11, 55.27], [1.8, 5.62, 55.43], [5.16, 7.38, 55.29], [5.03, 1.56, 54.67], [1.37, 1.48, 53.72], [3.93, 3.23, 53.69], [3.27, 8.22, 53.82], [0.22, 4.47, 53.84], [2.99, 6.26, 52.97], [0.1, 6.5, 52.95], [3.12, 4.34, 51.92], [0.23, 0.28, 51.95], [3.95, 1.1, 51.76], [0.97, 3.48, 51.8], [4.04, 4.37, 50.66], [1.1, 0.24, 50.66], [1.98, 7.21, 50.7], [1.99, 1.51, 50.62], [4.92, 3.1, 50.63], [4.92, 5.63, 50.7], [1.05, 5.37, 49.51], [3.98, 7.48, 49.53], [3.15, 4.39, 49.4], [0.22, 0.22, 49.39], [2.56, 2.31, 48.47], [5.49, 2.3, 48.47], [3.15, 0.22, 47.55], [0.22, 4.39, 47.54], [3.98, 5.37, 47.42], [1.05, 7.48, 47.41], [4.04, 0.25, 46.28], [1.1, 4.36, 46.27], [1.98, 3.09, 46.31], [1.99, 5.63, 46.23], [4.92, 7.22, 46.24], [4.92, 1.51, 46.31], [1.05, 1.25, 45.12], [3.98, 3.36, 45.14], [3.15, 0.27, 45.01], [0.22, 4.34, 45.0], [2.56, 6.43, 44.08], [5.49, 6.42, 44.08], [3.15, 4.34, 43.16], [0.22, 0.27, 43.15], [3.98, 1.25, 43.03], [1.05, 3.36, 43.02], [4.04, 4.37, 41.89], [1.1, 0.24, 41.88], [1.98, 7.21, 41.92], [1.99, 1.51, 41.84], [4.92, 3.1, 41.85], [4.92, 5.63, 41.92], [1.05, 5.37, 40.73], [3.98, 7.48, 40.75], [3.15, 4.39, 40.62], [0.22, 0.22, 40.61], [2.56, 2.31, 39.69], [5.49, 2.3, 39.69], [3.15, 0.22, 38.77], [0.22, 4.39, 38.76], [3.98, 5.37, 38.64], [1.05, 7.48, 38.63], [4.04, 0.25, 37.5], [1.1, 4.36, 37.49], [1.98, 3.09, 37.53], [1.99, 5.63, 37.46], [4.92, 7.22, 37.46], [4.92, 1.51, 37.53], [0.94, 1.05, 36.23], [4.0, 3.46, 36.48], [3.13, 0.32, 36.25], [0.25, 4.35, 36.2], [2.16, 6.51, 35.35], [5.27, 6.91, 35.17], [3.34, 4.6, 34.56], [0.33, 0.26, 33.58], [4.21, 1.34, 34.55], [1.31, 3.19, 34.45], [4.24, 4.5, 33.31], [1.67, 0.28, 32.79], [2.63, 7.48, 33.39], [2.3, 1.7, 32.99], [5.03, 3.18, 33.34], [5.19, 5.72, 33.22], [1.39, 5.5, 32.55], [4.74, 1.54, 31.85], [3.36, 4.64, 32.03], [1.48, 0.01, 31.27], [1.52, 2.95, 31.22]], "largest_force_eV_per_A": 0.076}, "notes_on_the_results": {"warnings": ["NiFe₂O₄'s bare levels, and so the dipole, are those of its partly filled plane, and may be far from a real surface's. So may the line-up, where the crystals hardly bond.", "Ag₃PO₄'s bare levels, and so the dipole, are those of its partly filled plane, and may be far from a real surface's. So may the line-up, where the crystals hardly bond.", "In r²SCAN's narrower gaps the two crystals' bands overlap, so charge that passes between them may make the offsets too small.", "The joined cell has rearranged, moving an atom of O in NiFe₂O₄ by 1.3 Å and an atom of Ag in Ag₃PO₄ by 2.4 Å, and another search could end elsewhere.", "Alone, the slab of Ag₃PO₄ has rearranged, moving an atom of Ag by 1.6 Å. Its bare levels are that slab's, and the work is measured against it."]}, "run_times": ["structure search with the learned potential PET-MAD and D3 (208 atoms): 881 s on 16 vCPUs (AMD EPYC).", "r²SCAN+rVV10 potentials and edges of a bulk crystal in our DFT code, 2 runs (14 to 16 atoms): 12 to 14 s each on 16 vCPUs (AMD EPYC, Intel Xeon).", "HSE06 band edges of a bulk crystal in our DFT code, 2 runs (14 to 16 atoms): 15 to 34 s each on 16 vCPUs (AMD EPYC).", "r²SCAN+rVV10 relaxation of a slab in our DFT code (208 atoms): 3,645 s on 60 vCPUs (Intel Xeon).", "r²SCAN+rVV10 single point of a slab in our DFT code (208 atoms): 957 s on 60 vCPUs (Intel Xeon).", "r²SCAN+rVV10 relaxation of a slab in our DFT code, 2 runs (96 to 112 atoms): 117 to 898 s each on 16 vCPUs (AMD EPYC).", "r²SCAN+rVV10 single point of a slab in our DFT code, 2 runs (96 to 112 atoms): 76 to 290 s each on 16 vCPUs (AMD EPYC)."]}